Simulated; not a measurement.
{"property": "nucleation of a metal on a surface: a small cluster, flat against heaped", "metal": "Bi", "atoms": 5, "substrate": "bare tetragonal W₂N(001), of the β-Mo₂N type", "series": ["Bi clusters on bare tetragonal W₂N(001), of the β-Mo₂N type, by the number of atoms", "Clusters of 5 atoms on bare tetragonal W₂N(001), of the β-Mo₂N type, by the metal", "Clusters of 5 Bi atoms, by the substrate"], "slab": "The slab was cut from the bulk crystal, with 4 atomic layers. The lowest 2 are held at the bulk's places. Its cell has 96 atoms. This ordered crystal is a model of the cubic phase, whose N atoms are disordered. So a structure in which the slab's atoms have moved far can count some of that gain as binding.", "method": "Plane-wave PAW DFT, with a dipole correction, a 3×3 k-mesh and 0.15 eV of Gaussian smearing, from which the energies are extrapolated to none. PBEsol (cutoff 510 eV) chose the structures. r²SCAN+rVV10 (510 eV) and RPBE (510 eV) relaxed those again wherever they give a value, with no wider search. All are on r²SCAN+rVV10's lattice. In the DFT code each final energy had a search for lower electronic states with collinear spins, which doesn't try every magnetic order. There is no spin–orbit, zero-point or thermal term, and no vibrations were calculated. The free atom is in each method's lowest state, which needn't be the real atom's.", "search": "The learned potentials PET-MAD-S v1.6.0 and PET-OMat-S v1.0.0 (with D3) and a third one relaxed 530 random, grown and altered starts, and any that split or came within 4.3 Å of its periodic image was dropped. PBEsol at 450 eV on a 2×2 k-mesh shifted off Γ began to relax 13 of their low structures, and went on with 5, of which 2 had the full settings. A potential also chose some of the relaxations' steps, but every structure here ends on DFT's own forces (at most 0.06 eV/Å, or 0.08 in the other relaxed methods).", "definitions": "A cluster is heaped if an atom sits on top of others, or stands over 1.2 Å above one and clearly further from the slab, so an upright one counts. Any other is called flat, and can be tilted, puckered or even three-dimensional. Either may be a saddle. One under which a bond of the slab has parted counts apart, as reacted. Reactions, alloying and defects weren't searched for. But for their difference, the energies are of the lower of flat and heaped, and a positive binding is a gain.", "known_errors": "This method missed our own marks against measurements. In r²SCAN+rVV10, dimers' binding on metals had a median error of 47% (0.09 eV; always guessing the measured median gives 34%), too strong in 6 of 14, with the right sign in 10 of 11 changes over 0.1 eV. Lone atoms' binding, nearly all on metals, had a median error of 26% (0.53 eV; always guessing the measured median gives 15%), too strong in 21 of 26, with the right sign in 48 of 62 changes over 0.1 eV. Whether the flat cluster of six is the lower gave the observed wetting in 50 of 59 pairs, and wrongly said 'wets' in 9 and 'does not wet' in 0, while guessing that metals alone are wetted gets 50. No nitride, silica or passivated face was among these. A search of twice the effort from another seed, on 25 random pairs of this sort, ended over 0.1 eV lower for 8 of 129 structures and as much higher for 1 (by at most 1.2 eV, or 11% of that one's binding against free atoms). It found 6 forms that the first hadn't, and missed 3. With a denser mesh (and a metal one layer thicker) or a wider sheet, the binding per atom of 12 clusters of four against free atoms moved by at most 0.09 eV (2%). Heaped less flat moved by at most 0.11 eV (10% of its mean size), but for one case whose new search missed the lowest heap, by 2.0 eV.", "doubts": ["Some of these results are doubtful; see the notes after them."], "energies_eV": {"binding per atom, against lone adatoms": {"PBEsol": -0.49, "r²SCAN+rVV10": -0.51, "RPBE": -0.49}, "binding of the last atom, against a lone adatom": {"PBEsol": -0.28}, "binding per atom, against free atoms": {"PBEsol": 4.32, "r²SCAN+rVV10": 4.07, "RPBE": 3.28}}, "agreement_on_the_sign": {"binding per atom, against lone adatoms": "all 3 methods agree"}, "structures_in_PBEsol": {"surface_cell_ang": [[12.1, 0.0], [0.0, 12.1]], "flat": {"shape": "planar", "raised_atoms": 0, "distances_between_neighbours_ang": [2.97, 3.35, 3.38, 3.49], "each_atom's_nearest_in_the_slab_ang": ["W 2.92, W 2.95, W 3.00, W 3.09", "W 2.92, W 2.97, W 2.98, W 3.09", "W 2.95, W 2.95, W 3.00, W 3.05", "W 2.97, W 3.00, N 3.11", "W 2.88, N 2.99, W 3.05"], "heights_over_the_clean_slab's_highest_atom_but_H_ang": [1.84, 1.84, 1.85, 2.29, 2.3], "largest_move_of_a_slab_atom_but_H_ang": 0.3, "bader_charge_e": -0.55, "atoms'_Hirshfeld_moments_muB": [0.0, 0.0, 0.0, 0.0, 0.0], "moment_of_the_cell_muB": 0.0, "work_function_eV": 4.3, "binding_within_the_cluster_lifted_off_and_frozen_eV": 5.57, "binding_of_that_frozen_cluster_to_the_slab_eV": 16.01, "distance_to_its_periodic_image_ang": 6.0, "atoms_from_its_middle_ang": ["Bi 3.49 2.46 -0.18", "Bi -2.36 -3.59 -0.18", "Bi -2.41 2.49 -0.17", "Bi 0.62 0.81 0.26", "Bi 0.66 -2.16 0.27"], "nearest_slab_atoms_ang": ["W 2.09 -1.95 -2.22", "W 2.23 4.07 -2.26", "W -1.09 -5.18 -2.27", "W -1.05 0.86 -2.23", "W -3.89 3.94 -2.27", "W 4.96 0.95 -2.26", "W -3.90 -2.13 -2.26", "W 2.01 1.02 -2.36", "W -0.90 -2.14 -2.34", "N 0.57 -3.67 -2.31", "W -0.98 3.91 -2.40", "W -3.97 1.03 -2.35", "W 5.11 3.93 -2.36", "W -4.01 -5.05 -2.35", "N 0.55 2.54 -2.32"]}, "heaped": {"shape": "three-dimensional", "raised_atoms": 1, "distances_between_neighbours_ang": [2.99, 2.99, 3.02, 3.31, 3.42, 3.46, 3.68], "each_atom's_nearest_in_the_slab_ang": ["N 2.67, W 2.92", "N 2.80, W 2.84", "N 2.80, W 2.93, W 3.15", "W 4.94", "W 2.93, W 2.95, W 3.01, W 3.04"], "heights_over_the_clean_slab's_highest_atom_but_H_ang": [2.27, 2.3, 2.34, 4.28, 1.86], "largest_move_of_a_slab_atom_but_H_ang": 0.29, "bader_charge_e": -0.16, "atoms'_Hirshfeld_moments_muB": [0.0, 0.0, 0.0, 0.0, 0.0], "moment_of_the_cell_muB": 0.0, "work_function_eV": 4.13, "binding_within_the_cluster_lifted_off_and_frozen_eV": 8.53, "binding_of_that_frozen_cluster_to_the_slab_eV": 9.18, "distance_to_its_periodic_image_ang": 7.6, "atoms_from_its_middle_ang": ["Bi -2.84 -1.25 -0.34", "Bi 1.59 -1.26 -0.31", "Bi -0.70 1.28 -0.27", "Bi -0.64 -1.03 1.67", "Bi 2.59 2.26 -0.75"], "nearest_slab_atoms_ang": ["N -3.63 -0.84 -2.86", "N -0.52 2.31 -2.87", "N 2.59 -0.81 -2.89", "W 0.91 -2.40 -2.81", "W -2.05 -2.31 -2.95", "W -2.07 0.61 -2.77", "W 4.10 0.86 -2.83", "W 1.15 3.77 -2.83", "W 4.04 3.75 -2.92", "W 1.02 0.70 -2.85"]}}, "lone_adatom": {"binding_against_the_free_atom_eV": {"PBEsol": 4.81, "r²SCAN+rVV10": 4.58, "RPBE": 3.77}, "in_PBEsol": {"each_atom's_nearest_in_the_slab_ang": ["W 2.91, W 2.91, W 3.00, W 3.00"], "heights_over_the_clean_slab's_highest_atom_but_H_ang": [1.81], "largest_move_of_a_slab_atom_but_H_ang": 0.07, "bader_charge_e": -0.24, "atoms'_Hirshfeld_moments_muB": [0.0], "moment_of_the_cell_muB": 0.0, "work_function_eV": 4.14}}, "free_atom's_unpaired_electrons": {"PBEsol": 3.0, "r²SCAN+rVV10": 3.0, "RPBE": 3.0}, "clean_slab_in_PBEsol": {"work_function_eV": 4.0}, "other_runs": "Those of the lone adatom, the clean slab and the other references are in this pair's record of two atoms, and each smaller cluster's in its own.", "notes_on_the_results": {"doubts": ["With 5 Bi, a heaped structure that was about 1.0 eV lower on the rough settings didn't keep that form as it was relaxed further. So the heaped one that is left lies high, and the energies that would rest on it are left out.", "The program questioned the state or energy of the flat cluster of 4 in r²SCAN+rVV10 (unconfirmed_state) and the heaped cluster in r²SCAN+rVV10 (unconfirmed_state).", "The clean slab is magnetic in r²SCAN+rVV10, which may be an artefact, and the energies there include whatever of that magnetism the metal quenches."]}, "run_times": ["relaxations with a learned potential, and not DFT, 5 runs (101 atoms): 1 to 29 s each on one shared H100.", "search for a cluster's structures on the learned potential PET-MAD-S v1.6.0 (101 atoms): 946 s on 8 vCPUs (AMD EPYC).", "search for a cluster's structures on the learned potential PET-OMat-S v1.0.0 (101 atoms): 1,157 s on 8 vCPUs (AMD EPYC).", "PBEsol points of a first look at a cluster, in the DFT code, 3 runs (101 atoms): 156 to 213 s each on 8 vCPUs (Intel Xeon).", "PBEsol points of a first look at a cluster (first steps chosen on PET-OMat-S v1.0.0, corrected to them), in the DFT code, 6 runs (101 atoms): 114 to 181 s each on 8 vCPUs (AMD EPYC, AMD EPYC 9755, Intel Xeon).", "PBEsol points of a first look at a cluster (first steps chosen on PET-MAD-S v1.6.0, corrected to them), in the DFT code, 4 runs (101 atoms): 162 to 235 s each on 8 vCPUs (AMD EPYC 9755, Intel Xeon).", "PBEsol points that relax a cluster (first steps chosen on PET-MAD-S v1.6.0, corrected to them), in the DFT code, 4 runs (101 atoms): 225 to 1,847 s each on 8 vCPUs (AMD EPYC 9755, Intel Xeon).", "PBEsol points that relax a cluster (first steps chosen on PET-OMat-S v1.0.0, corrected to them), in the DFT code (101 atoms): 260 s on 8 vCPUs (AMD EPYC 9755).", "PBEsol points that relax a cluster, with the search for lower states (first steps chosen on PET-MAD-S v1.6.0, corrected to them), in the DFT code (101 atoms): 832 s on 32 vCPUs (AMD EPYC 9755).", "PBEsol points that relax a cluster, with the search for lower states (first steps chosen on PET-OMat-S v1.0.0, corrected to them), in the DFT code (101 atoms): 681 s on 32 vCPUs (Intel Xeon).", "r²SCAN+rVV10 points that relax a cluster, with the search for lower states (first steps chosen on PET-MAD-S v1.6.0, corrected to them), in the DFT code (101 atoms): 1,578 s on 32 vCPUs (AMD EPYC).", "RPBE points that relax a cluster, with the search for lower states (first steps chosen on PET-MAD-S v1.6.0, corrected to them), in the DFT code (101 atoms): 547 s on 32 vCPUs (AMD EPYC).", "PBEsol single points of a cluster lifted off its slab, with the search for lower states, in the DFT code, 2 runs (5 atoms): 61 to 81 s each on 8 vCPUs (AMD EPYC 9755, Intel Xeon).", "r²SCAN+rVV10 points that relax a cluster, with the search for lower states (first steps chosen on PET-OMat-S v1.0.0, corrected to them), in the DFT code (101 atoms): 5,772 s on 32 vCPUs (AMD EPYC).", "RPBE points that relax a cluster, with the search for lower states (first steps chosen on PET-OMat-S v1.0.0, corrected to them), in the DFT code (101 atoms): 840 s on 32 vCPUs (AMD EPYC)."]}